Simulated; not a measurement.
{"series": "On bare NiO(100), a reagent hands one Cl to one Ni atom, while the rest of it bonds to an O atom", "what_changes": "the reagent", "about": "These values are gathered from the members' own records, and the series may have further members that aren't given here. A pair of members is compared in the methods that have both. The methods disagree on it if two put it in opposite orders, each by more than any stated margin, and it's otherwise too close to tell if one is within that margin. Signs are counted likewise. A percentage is null where the mean size is within the margin. Agreement between methods doesn't show that they're right.", "quantities": [{"quantity": "the adsorption energy, in eV", "methods_and_checks": ["A model of a step in thermal atomic layer etching. Materials and reagents are varied systematically, so this pair needn't be a known or workable etch. A star marks what is bound to the surface. Each gas is the one written molecule, though some would condense or form dimers, as those of Al and Ga do strongly. Plane-wave PAW DFT on slabs in the DFT code, with no zero-point terms. A learned potential proposed the structures, r²SCAN+rVV10 converged them, and any other method is a single point on those. This sort of step hasn't been checked against measurements on surfaces. RPBE has no dispersion term, so can put a state that dispersion binds, as it does a large adsorbed molecule, far too high. The methods' agreement is therefore also counted without it. A search with twice the effort and another seed led DFT to a highest saddle or a product over 0.1 eV lower in 8 of 28 repeated cases (by up to 1.19 eV), and to another sort of outcome in 3. On bare oxides alone, it found a lower one in 4 of 7. Products in which the halogen has also taken the site of one of the surface's O weren't sought, so the series leave out the few that turned up. "], "members": [{"member": "CCl₄", "note": "O* + CCl₄ → O–CCl₃* + Cl*. The gap all but closes on the way. HSE06-D3(BJ) is less sure here. Its own record lists a doubt.", "r²SCAN+rVV10": -0.86, "HSE06-D3(BJ)": -0.74, "rev-vdW-DF2": -0.69, "RPBE": 0.4}, {"member": "SOCl₂", "note": "O* + SOCl₂ → O–SOCl* + Cl*. The gas is bound as an adduct, by its S to the surface's O. It has pulled an O from its site. HSE06-D3(BJ) is less sure here. Its own record lists a doubt.", "r²SCAN+rVV10": -2.11, "HSE06-D3(BJ)": -2.05, "rev-vdW-DF2": -1.92, "RPBE": -0.69}], "agreement": {"margin": 0.03, "all methods but RPBE": {"on_each_member's_sign": {"agree": 2, "disagree": 0}, "on_each_pair's_order": {"agree": 1, "disagree": 0}}, "all methods": {"on_each_member's_sign": {"agree": 1, "disagree": 1}, "on_each_pair's_order": {"agree": 1, "disagree": 0}}, "HSE06-D3(BJ) against r²SCAN+rVV10": {"on_each_member's_sign": {"agree": 2, "disagree": 0}, "on_each_pair's_order": {"agree": 1, "disagree": 0}, "mean_difference": 0.09, "mean_absolute_difference_as_percent_of_the_mean_size": 6.1, "mean_absolute_difference_in_changes_between_members_as_percent_of_their_mean_size": 4.8}, "rev-vdW-DF2 against r²SCAN+rVV10": {"on_each_member's_sign": {"agree": 2, "disagree": 0}, "on_each_pair's_order": {"agree": 1, "disagree": 0}, "mean_difference": 0.18, "mean_absolute_difference_as_percent_of_the_mean_size": 12.1, "mean_absolute_difference_in_changes_between_members_as_percent_of_their_mean_size": 1.6}, "RPBE against r²SCAN+rVV10": {"on_each_member's_sign": {"agree": 1, "disagree": 1}, "on_each_pair's_order": {"agree": 1, "disagree": 0}, "mean_difference": 1.34, "mean_absolute_difference_as_percent_of_the_mean_size": 90.2, "mean_absolute_difference_in_changes_between_members_as_percent_of_their_mean_size": 12.8}}}]}